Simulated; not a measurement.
{"material": "R-3 BaSnF₆(10-10) on I-43d Sc₄C₃(100)", "family": "junctions of semiconductors and insulators", "design": {"substrate": "Sc4C3", "film": "BaSnF6", "fit": 1}, "method": "One abrupt interface between two stoichiometric slabs in vacuum, at 0 K, with the film strained to the substrate. Each crystal was relaxed beforehand in r²SCAN+rVV10 in VASP. The learned potential PET-MAD ranked its faces and endings, and with D3 chose the arrangement, and but for a ferromagnet set the film's thinning and inner displacements and each slab's far face, which DFT holds as they are. r²SCAN+rVV10 in our DFT code (PAW, 480 eV, dipole correction) relaxed up to 6 Å on each side of the interface, and the same atoms of each slab alone, for up to three pairs of endings. The values are those of the pair with the highest work of separation less what its two cuts cost in the potential. Band edges are those of the unstrained bulk crystals in HSE06, plus any spin–orbit shift from r²SCAN in VASP, lined up by the atoms' potentials in each slab's middle, and followed to the interface along any field there.", "check_against_measurements": {"summary": "The valence offsets were compared with published measurements on 103 pairs, whatever face was measured, and the conduction offsets on 40, many of them derived from measured gaps. They were 0.91 and 0.93 eV off (root mean square). Half of the valence offsets were within 0.38 eV, but 19 missed by over 1 eV, and the worst by 3.9 eV. Sorted afterwards, those with a face that is said to be made neutral by a partly filled plane, or with a warning of a field, did no better than predicting no change, and those with a gap of over 6 eV were about 1.2 eV off. The work and the dipole are unchecked. About a fifth of the library was added after this comparison: most of its magnets, ordered alloys and semimetals, every crystal of over 24 atoms, and those with Pr, Nd or a noble gas.", "properties": {"valence offset": {"bar": "missed, with a mean error in a change of 0.92 eV, against a bar of 0.35 and 1.76 for predicting no change", "least_change_taken_as_resolved": "0.95 eV"}, "conduction offset": {"bar": "missed, with a mean error in a change of 0.70 eV, against a bar of 0.35 and 1.42 for predicting no change", "least_change_taken_as_resolved": "0.95 eV"}}}, "warnings": ["Nothing tests whether the two crystals would react, or whether this interface could be grown. Other faces, endings or oxygen contents can give very different values."], "caution": "Some of these results are doubtful; see the notes after them.", "substrate": {"formula": "Sc4C3", "space_group": "I-43d", "lattice_lengths_A": [7.194, 7.194, 7.194], "face": "(100)", "cells_in_the_ending": 1, "outer_planes_before_relaxing": "C, Sc₂ at 0.4 Å, C at 0.9 Å, Sc₂ at 1.4 Å", "hse06_gap_eV": 0.97, "spin_orbit_coupling_included": false, "bare_ionisation_energy_eV": 3.13, "bare_electron_affinity_eV": 2.16}, "film": {"formula": "BaSnF6", "space_group": "R-3", "lattice_lengths_A": [7.32, 7.32, 7.318], "face": "(10-10)", "cells_in_the_ending": 1, "outer_planes_before_relaxing": "F, F at 0.4 Å, F at 1.1 Å, BaSn at 1.5 Å", "hse06_gap_eV": 7.75, "spin_orbit_coupling_included": true, "bare_ionisation_energy_eV": 11.18, "bare_electron_affinity_eV": 3.43}, "fit": "1 cell of BaSnF₆(10-10) on 1 of Sc₄C₃(100), with [0001] along [001], in 51.8 Å² and 163 atoms; the film is strained by −1.7% and −1.7% in the plane and +1.5% along its normal", "values": {"valence_offset_eV": -6.91, "conduction_offset_eV": -0.13, "work_of_separation_J_per_m2": 2.93, "shortest_distance_across_A": 1.98, "interface_dipole_eV": 1.14, "alignment": "between types I and II, as the two conduction edges are nearly level"}, "standard_errors": {}, "definitions": {"valence_offset_eV": "The film's valence edge less the substrate's.", "conduction_offset_eV": "The film's conduction edge less the substrate's.", "work_of_separation_J_per_m2": "The energy to part the interface into two relaxed slabs, with the film still strained.", "shortest_distance_across_A": "The shortest distance between an atom of the substrate and one of the film.", "interface_dipole_eV": "How far joining raises the film's levels against the substrate's, from where a common vacuum level puts them."}, "search": ["the learned potential PET-MAD, with D3's dispersion, relaxed 64 placings, and has a work of separation of 3.10 J/m² for this one", "Sc₄C₃ ends, before relaxing and in one cell of its face, in C, Sc₂ at 0.4 Å, C at 0.9 Å, Sc₂ at 1.4 Å", "BaSnF₆ ends, before relaxing and in one cell of its face, in F, F at 0.4 Å, F at 1.1 Å, BaSn at 1.5 Å"], "other_endings": [], "bonding": "shortest distance across 1.98 Å (F–Sc, the film's atom first); contacts within 1.17 times their covalent radii and 0.7 Å of both atoms' shortest: F–Sc 19.3 per nm² at 1.98–2.35 Å, Sn–C 1.9 per nm² at 2.24 Å", "structure": {"cell_A": [[7.194, 0.0, 0.0], [0.0, 7.194, 0.0], [0.0, 0.0, 57.6]], "symbols": "C Sc Sc C Sc Sc C C Sc Sc C Sc Sc C C Sc Sc C Sc Sc C C Sc Sc C Sc Sc C C Sc Sc C Sc Sc C C Sc Sc C Sc Sc C C Sc Sc C Sc Sc C C Sc Sc C Sc Sc C C Sc Sc C Sc Sc C C Sc Sc C Sc Sc C C Sc Sc C Sc Sc C C Sc Sc C Sc Sc C C Sc Sc C Sc Sc C F F F Ba Sn F F F F F F Ba Sn F F F F F F Ba Sn F F F F F F Ba Sn F F F F F F Ba Sn F F F F F F Ba Sn F F F F F F Ba Sn F F F F F F Ba Sn F F F F F F Ba Sn F F F", "substrate_atoms": 91, "positions_from_the_learned_potential_A": [[6.37, 4.83, 7.52], [4.6, 5.8, 6.98], [6.26, 2.55, 7.45], [5.19, 0.57, 7.86], [3.02, 0.51, 8.48], [0.07, 6.89, 8.13], [2.95, 5.46, 8.65], [0.98, 1.9, 8.48], [3.4, 3.33, 9.08], [0.57, 4.15, 9.11], [5.49, 3.53, 9.86], [5.12, 5.69, 9.99], [5.67, 1.4, 10.16], [3.5, 1.03, 10.53], [0.06, 6.43, 10.36], [1.33, 1.52, 10.77], [2.22, 5.86, 10.84], [1.81, 3.69, 11.24], [6.8, 3.94, 11.89], [3.95, 3.26, 11.91], [6.37, 1.78, 12.31], [4.54, 5.43, 12.23], [6.83, 6.83, 12.61], [3.96, 0.36, 12.61], [1.8, 0.0, 13.15], [1.44, 2.16, 13.69], [2.16, 5.03, 13.69], [0.0, 4.5, 14.05], [3.6, 2.7, 14.05], [5.03, 5.03, 14.41], [5.76, 2.16, 14.41], [5.4, 0.0, 14.95], [3.24, 0.36, 15.49], [0.36, 6.83, 15.49], [2.7, 5.4, 15.85], [0.9, 1.8, 15.85], [3.24, 3.24, 16.21], [0.36, 3.96, 16.21], [5.4, 3.6, 16.75], [5.03, 5.76, 17.29], [5.76, 1.44, 17.29], [3.6, 0.9, 17.65], [0.0, 6.29, 17.65], [1.44, 1.44, 18.01], [2.16, 5.76, 18.01], [1.8, 3.6, 18.55], [6.83, 3.96, 19.09], [3.96, 3.24, 19.09], [6.29, 1.8, 19.45], [4.5, 5.4, 19.45], [6.83, 6.83, 19.81], [3.96, 0.36, 19.81], [1.8, 0.0, 20.35], [1.44, 2.16, 20.88], [2.16, 5.03, 20.88], [0.0, 4.5, 21.24], [3.6, 2.7, 21.24], [5.03, 5.03, 21.61], [5.76, 2.16, 21.61], [5.4, 0.0, 22.14], [3.24, 0.36, 22.68], [0.36, 6.83, 22.68], [2.7, 5.4, 23.04], [0.9, 1.8, 23.04], [3.24, 3.24, 23.4], [0.36, 3.96, 23.4], [5.4, 3.6, 23.94], [5.03, 5.76, 24.48], [5.76, 1.44, 24.48], [3.58, 0.9, 24.81], [0.01, 6.32, 24.86], [1.42, 1.43, 25.16], [2.13, 5.74, 25.22], [1.76, 3.6, 25.88], [6.76, 3.99, 26.29], [3.91, 3.27, 26.34], [6.31, 1.81, 26.58], [4.61, 5.34, 26.62], [6.79, 6.91, 27.11], [4.02, 0.31, 26.91], [1.9, 0.05, 27.55], [1.44, 2.28, 27.94], [1.99, 5.09, 28.22], [7.19, 4.11, 28.62], [3.56, 2.73, 28.56], [5.03, 5.05, 28.85], [5.71, 2.15, 28.7], [5.2, 0.02, 28.89], [3.18, 0.52, 29.74], [6.85, 7.01, 30.37], [1.15, 0.14, 28.76], [1.51, 3.2, 50.62], [4.2, 4.58, 50.27], [4.12, 2.09, 49.53], [6.42, 3.46, 49.02], [2.86, 3.58, 49.24], [1.6, 5.06, 48.78], [3.9, 6.71, 48.4], [6.46, 0.94, 48.18], [1.67, 2.41, 48.11], [3.98, 3.98, 47.63], [6.41, 5.61, 47.46], [1.65, 7.1, 46.95], [5.2, 7.12, 47.02], [4.04, 1.45, 46.57], [6.4, 3.07, 46.31], [1.59, 4.58, 45.95], [4.03, 6.08, 45.81], [6.46, 0.31, 45.54], [1.64, 2.03, 45.2], [4.0, 3.53, 44.86], [0.41, 3.51, 44.8], [6.34, 4.97, 44.42], [1.6, 6.66, 44.17], [3.99, 1.0, 43.81], [6.42, 2.42, 43.67], [1.61, 3.96, 43.31], [4.06, 5.64, 43.05], [6.4, 7.11, 42.67], [2.8, 7.11, 42.67], [1.54, 1.38, 42.28], [4.0, 3.06, 42.03], [6.38, 4.6, 41.66], [1.62, 6.02, 41.53], [4.01, 0.36, 41.16], [6.46, 2.04, 40.91], [1.61, 3.51, 40.53], [5.2, 3.51, 40.52], [3.94, 4.97, 40.13], [6.4, 6.66, 39.88], [1.59, 1.0, 39.52], [4.02, 2.42, 39.38], [6.41, 3.96, 39.02], [1.66, 5.64, 38.76], [4.0, 7.11, 38.38], [0.41, 7.11, 38.38], [6.34, 1.38, 37.99], [1.6, 3.06, 37.74], [3.99, 4.6, 37.38], [6.42, 6.02, 37.24], [1.61, 0.36, 36.87], [4.05, 2.0, 36.57], [6.41, 3.51, 36.41], [2.81, 3.5, 36.26], [1.6, 4.97, 35.73], [3.95, 6.63, 35.61], [6.44, 1.01, 35.08], [1.65, 2.48, 35.01], [4.07, 3.95, 34.78], [6.42, 5.56, 34.43], [1.58, 7.14, 34.13], [5.16, 7.03, 34.13], [4.0, 1.4, 33.84], [6.7, 3.51, 32.58], [1.02, 6.03, 31.63], [3.87, 6.02, 33.0], [6.21, 0.3, 32.51], [2.88, 1.2, 31.56], [4.2, 3.46, 32.21], [0.76, 3.77, 30.85], [5.69, 5.24, 30.88], [6.53, 1.89, 30.63], [3.16, 5.48, 29.91]], "relaxed_positions_A": [[6.37, 4.83, 7.52], [4.6, 5.8, 6.98], [6.26, 2.55, 7.45], [5.19, 0.57, 7.86], [3.02, 0.51, 8.48], [0.07, 6.89, 8.13], [2.95, 5.46, 8.65], [0.98, 1.9, 8.48], [3.4, 3.33, 9.08], [0.57, 4.15, 9.11], [5.49, 3.53, 9.86], [5.12, 5.69, 9.99], [5.67, 1.4, 10.16], [3.5, 1.03, 10.53], [0.06, 6.43, 10.36], [1.33, 1.52, 10.77], [2.22, 5.86, 10.84], [1.81, 3.69, 11.24], [6.8, 3.94, 11.89], [3.95, 3.26, 11.91], [6.37, 1.78, 12.31], [4.54, 5.43, 12.23], [6.83, 6.83, 12.61], [3.96, 0.36, 12.61], [1.8, 0.0, 13.15], [1.44, 2.16, 13.69], [2.16, 5.03, 13.69], [0.0, 4.5, 14.05], [3.6, 2.7, 14.05], [5.03, 5.03, 14.41], [5.76, 2.16, 14.41], [5.4, 0.0, 14.95], [3.24, 0.36, 15.49], [0.36, 6.83, 15.49], [2.7, 5.4, 15.85], [0.9, 1.8, 15.85], [3.24, 3.24, 16.21], [0.36, 3.96, 16.21], [5.4, 3.6, 16.75], [5.03, 5.76, 17.29], [5.76, 1.44, 17.29], [3.6, 0.9, 17.65], [0.0, 6.29, 17.65], [1.44, 1.44, 18.01], [2.16, 5.76, 18.01], [1.8, 3.6, 18.55], [6.83, 3.96, 19.09], [3.96, 3.24, 19.09], [6.29, 1.8, 19.45], [4.5, 5.4, 19.45], [6.83, 6.83, 19.81], [3.96, 0.36, 19.81], [1.8, 0.0, 20.35], [1.44, 2.16, 20.88], [2.16, 5.03, 20.88], [0.0, 4.5, 21.24], [3.6, 2.7, 21.24], [5.03, 5.03, 21.61], [5.76, 2.16, 21.61], [5.4, 0.0, 22.14], [3.24, 0.36, 22.68], [0.36, 6.83, 22.68], [2.7, 5.4, 23.04], [0.9, 1.8, 23.04], [3.24, 3.24, 23.4], [0.36, 3.96, 23.4], [5.4, 3.6, 23.94], [5.03, 5.76, 24.48], [5.76, 1.44, 24.48], [3.59, 0.9, 24.81], [0.01, 6.32, 24.85], [1.43, 1.42, 25.17], [2.12, 5.76, 25.21], [1.78, 3.6, 25.81], [6.8, 4.0, 26.3], [3.94, 3.26, 26.32], [6.28, 1.84, 26.59], [4.59, 5.36, 26.65], [6.82, 6.95, 27.16], [4.04, 0.3, 26.95], [1.89, 0.07, 27.52], [1.47, 2.29, 27.93], [2.06, 5.13, 28.18], [7.25, 4.14, 28.6], [3.56, 2.84, 28.52], [5.04, 5.08, 28.87], [5.66, 2.16, 28.71], [5.18, 0.04, 28.98], [3.11, 0.44, 29.83], [6.86, 7.17, 30.4], [1.13, 0.21, 28.8], [1.42, 3.15, 50.59], [4.11, 4.53, 50.24], [4.03, 2.04, 49.49], [6.33, 3.41, 48.98], [2.77, 3.53, 49.21], [1.51, 5.01, 48.74], [3.81, 6.66, 48.37], [6.38, 0.88, 48.15], [1.58, 2.36, 48.08], [3.89, 3.93, 47.6], [6.32, 5.56, 47.42], [1.56, 7.05, 46.92], [5.11, 7.07, 46.99], [3.95, 1.4, 46.53], [6.32, 3.01, 46.28], [1.5, 4.53, 45.92], [3.94, 6.02, 45.77], [6.37, 0.26, 45.51], [1.55, 1.97, 45.17], [3.91, 3.48, 44.82], [0.32, 3.46, 44.77], [6.25, 4.92, 44.39], [1.51, 6.61, 44.14], [3.9, 0.95, 43.77], [6.33, 2.37, 43.64], [1.52, 3.91, 43.27], [3.97, 5.59, 43.02], [6.31, 7.06, 42.64], [2.72, 7.06, 42.63], [1.45, 1.33, 42.24], [3.91, 3.01, 41.99], [6.3, 4.55, 41.63], [1.53, 5.97, 41.49], [3.92, 0.31, 41.13], [6.37, 1.99, 40.87], [1.52, 3.46, 40.49], [5.11, 3.46, 40.49], [3.85, 4.92, 40.1], [6.31, 6.61, 39.85], [1.5, 0.95, 39.49], [3.93, 2.37, 39.35], [6.32, 3.91, 38.98], [1.57, 5.59, 38.73], [3.91, 7.06, 38.35], [0.32, 7.06, 38.34], [6.25, 1.33, 37.95], [1.51, 3.01, 37.7], [3.9, 4.55, 37.34], [6.33, 5.97, 37.2], [1.52, 0.31, 36.84], [3.95, 1.98, 36.58], [6.32, 3.42, 36.08], [2.71, 3.47, 36.23], [1.49, 4.94, 35.73], [3.9, 6.57, 35.61], [6.39, 0.81, 35.23], [1.57, 2.42, 35.01], [3.9, 3.98, 34.75], [6.35, 5.54, 34.31], [1.51, 7.13, 34.05], [5.09, 7.02, 34.13], [3.89, 1.36, 33.93], [6.25, 2.96, 33.55], [1.05, 6.18, 31.61], [3.83, 6.01, 32.96], [6.14, 0.3, 32.51], [2.82, 1.22, 31.62], [4.26, 3.38, 32.23], [0.69, 3.89, 30.73], [5.88, 5.1, 30.95], [6.35, 2.08, 30.72], [3.16, 5.46, 29.96]], "largest_force_eV_per_A": 0.056}, "notes_on_the_results": {"known_limit": "An outer plane is only partly filled on BaSnF₆(10-10) (which keeps F of a plane of F₂) and Sc₄C₃(100) (which keeps C of a plane of C₂). Such a face's bare levels may be far from a real surface's, and so may the line-up where the crystals hardly bond. The comparison with measurements didn't count these among its partly filled polar planes. The crystals have begun to react or mix, which the values include, where atoms have lost at least half of their shortest bonds to their own crystal and are bonded to the other: 2 F of BaSnF₆ (from Sn to Sc) and 1 Sn of BaSnF₆ (from F to C).", "warnings": ["Alone, the slab of Sc₄C₃ has states deep in its gap, as a face that isn't fully reconstructed does. Its bare levels, the dipole and the work may therefore be far from a real surface's.", "The interface has rearranged, moving an atom of C in Sc₄C₃ by 2.2 Å and an atom of F in BaSnF₆ by 2.3 Å. The work includes that, and another search could end elsewhere."]}, "run_times": ["structure search with the learned potential PET-MAD and D3 (163 atoms): 550 s on 16 vCPUs (AMD EPYC).", "r²SCAN+rVV10 potentials and edges of a bulk crystal in our DFT code, 2 runs (8 to 14 atoms): 6 to 11 s each on 16 vCPUs (AMD EPYC, Intel Xeon).", "HSE06 band edges of a bulk crystal in our DFT code, 2 runs (8 to 14 atoms): 8 to 14 s each on 16 vCPUs (AMD EPYC).", "r²SCAN+rVV10 relaxation of a slab in our DFT code, 3 runs (72 to 163 atoms): 40 to 560 s each on 16 vCPUs (AMD EPYC).", "r²SCAN+rVV10 single point of a slab in our DFT code, 3 runs (72 to 163 atoms): 84 to 297 s each on 16 vCPUs (AMD EPYC, Intel Xeon)."]}